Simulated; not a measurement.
{"formula": "Ba3(VO)2(PO4)4", "space_group": "P-1", "property": "phonon spectrum", "method": {"name": "harmonic phonons by finite displacements in r²SCAN", "program": "The DFT code for the forces and phonopy 4.13 for the interpolation, with our own scripts for the force constants and sums", "known_error": "In our tests of r²SCAN on insulators without moments, the highest optical frequency at Γ, without any longitudinal shift, was typically 1.3% from the measured one (91 crystals) and the entropy at 298 K 1.2% (62), with nine in ten within about 6 and 4%, but one soft polar mode was 30% too low."}, "notes": ["The force constants are from frozen waves at 8 distinct wavevectors, on a superlattice that is at least 9 Å across.", "The LO–TO splitting is from Born charges and ε∞ found by perturbation theory with r²SCAN.", "The optical frequencies at Γ are without the shift of the longitudinal modes.", "The sums over the modes are given whether or not the crystal survives to each temperature, and leave out anharmonicity and thermal expansion.", "On a superlattice under 10 Å across the displacements at 0 K may be off by 5% or more.", "An instability between the calculated wavevectors could be missed, as could a weak one to a uniform strain.", "The Debye temperature is that of a Debye spectrum with the same mean frequency, and can lie far from the usual one, which rests on the sound waves.", "The dispersion's lines are in the reciprocal axes of the conventional cell, and run from Γ up to the wave that doubles the primitive cell. A point with * is interpolated, which is least sure for the lowest branches, and can make a real mode imaginary. At ζ = 0 the longitudinal modes have their shift for that direction. On a superlattice under 10 Å across, a low mode with * can be off by half or more, as one was in our test of HfVGe. Here the interpolation may well make the lowest modes too soft.", "Wavevectors q are in the reciprocal axes of the conventional cell.", "The remaining notes are on the crystal's structure and ground state.", "The gap in r²SCAN is typically 20 to 30% too narrow, by our tests."], "caution": "Some of these results are doubtful; see the notes after them.", "structure": {"cell": {"a": 4.747, "b": 8.826, "c": 9.494, "alpha": 89.07, "beta": 77.82, "gamma": 79.05}, "sites": [["Ba", "1a", 0, 0, 0], ["Ba", "2i", 0.421, 0.7863, 0.412], ["V", "2i", 0.2522, 0.5998, 0.7682], ["P", "2i", 0.1906, 0.6288, 0.1348], ["P", "2i", 0.2879, 0.1492, 0.2873], ["O", "2i", -0.0031, 0.7548, 0.2378], ["O", "2i", 0.0055, 0.2041, 0.2263], ["O", "2i", 0.0543, 0.4826, 0.1317], ["O", "2i", 0.2042, 0.1006, 0.4431], ["O", "2i", 0.2399, 0.5433, 0.6098], ["O", "2i", 0.2689, 0.6865, 0.9831], ["O", "2i", 0.4417, 0.2886, 0.2932], ["O", "2i", 0.4748, 0.575, 0.1959], ["O", "2i", 0.4717, 0.0162, 0.1895]], "relaxed_in": "r²SCAN", "starting_structure": "a guess, made by putting other elements into another crystal's structure, and relaxing or resizing it with learned potentials"}, "values": {"has_imaginary_modes": false, "highest_frequency_cm-1": 1185, "optical_frequencies_at_gamma_cm-1": [55, 59, 65, 66, 79, 79, 85, 97, 101, 107, 115, 118, 135, 140, 148, 148, 154, 166, 167, 175, 191, 193, 194, 213, 217, 218, 227, 235, 266, 274, 285, 286, 307, 311, 322, 329, 341, 348, 392, 394, 415, 416, 423, 429, 455, 464, 471, 476, 510, 521, 523, 539, 560, 563, 576, 578, 627, 635, 653, 665, 877, 878, 904, 905, 928, 965, 979, 983, 1000, 1006, 1025, 1036, 1075, 1079, 1121, 1133, 1147, 1153], "highest_longitudinal_frequency_at_gamma_cm-1": 1185, "frequencies_at_zone_boundary_cm-1": {"q = (1/2, 0, 1/2)": [30, 58, 65, 77, 79, 82, 86, 89, 100, 102, 108, 120, 121, 126, 130, 133, 144, 144, 149, 162, 171, 189, 192, 202, 204, 219, 220, 241, 241, 258, 271, 275, 278, 284, 296, 302, 303, 317, 320, 335, 335, 362, 363, 387, 390, 422, 445, 453, 460, 465, 487, 522, 523, 524, 533, 554, 558, 583, 597, 634, 644, 666, 678, 904, 904, 936, 952, 965, 967, 979, 987, 1024, 1024, 1033, 1038, 1079, 1079, 1105, 1115, 1137, 1140], "q = (0, 1/2, 0)": [31, 46, 51, 54, 61, 64, 73, 73, 83, 88, 89, 102, 103, 118, 121, 128, 147, 148, 152, 156, 164, 167, 174, 187, 194, 201, 204, 218, 224, 231, 234, 267, 276, 282, 290, 309, 312, 324, 329, 344, 350, 394, 401, 413, 420, 426, 432, 466, 466, 479, 507, 511, 518, 527, 538, 564, 569, 572, 573, 623, 636, 662, 666, 877, 878, 904, 904, 929, 968, 987, 997, 1004, 1006, 1037, 1063, 1070, 1119, 1125, 1133, 1142, 1159], "q = (0, 0, 1/2)": [37, 45, 47, 52, 57, 66, 69, 74, 77, 93, 95, 97, 99, 103, 125, 136, 137, 147, 155, 156, 159, 178, 179, 185, 200, 204, 212, 216, 225, 230, 237, 271, 274, 287, 287, 305, 314, 317, 329, 341, 352, 392, 395, 414, 418, 425, 428, 452, 470, 473, 476, 509, 523, 531, 538, 559, 564, 571, 584, 624, 636, 659, 664, 877, 878, 904, 905, 946, 979, 984, 984, 1002, 1006, 1029, 1039, 1066, 1108, 1122, 1139, 1147, 1185], "q = (1/2, 0, 0)": [47, 65, 68, 73, 75, 81, 82, 93, 100, 112, 113, 119, 124, 127, 128, 134, 134, 137, 143, 166, 172, 196, 196, 202, 205, 210, 222, 236, 241, 254, 272, 276, 277, 286, 295, 299, 305, 317, 318, 335, 340, 360, 365, 389, 389, 426, 446, 449, 464, 470, 483, 521, 524, 524, 531, 554, 558, 586, 596, 635, 643, 662, 681, 904, 905, 939, 949, 966, 969, 976, 982, 1025, 1028, 1032, 1038, 1075, 1083, 1109, 1111, 1138, 1139], "q = (0, 1/2, 1/2)": [49, 50, 52, 53, 62, 68, 70, 74, 78, 83, 99, 102, 107, 111, 121, 124, 137, 145, 152, 153, 162, 172, 178, 184, 202, 206, 211, 218, 220, 224, 231, 265, 277, 284, 290, 305, 317, 319, 331, 336, 354, 396, 402, 417, 418, 425, 428, 461, 473, 479, 489, 510, 521, 529, 538, 563, 570, 573, 574, 622, 629, 665, 665, 877, 878, 904, 905, 943, 970, 990, 992, 1002, 1008, 1027, 1046, 1091, 1094, 1116, 1146, 1147, 1172], "q = (1/2, 1/2, 1/2)": [54, 63, 68, 79, 79, 82, 87, 92, 95, 97, 102, 112, 120, 125, 135, 137, 140, 149, 154, 164, 168, 196, 198, 200, 207, 212, 218, 233, 234, 258, 272, 272, 277, 287, 295, 302, 305, 319, 320, 334, 341, 364, 365, 390, 392, 428, 433, 452, 455, 465, 484, 522, 523, 525, 533, 551, 556, 584, 598, 641, 646, 664, 676, 904, 905, 937, 952, 964, 965, 979, 984, 1019, 1029, 1035, 1039, 1069, 1087, 1106, 1117, 1137, 1140], "q = (1/2, 1/2, 0)": [58, 62, 68, 77, 78, 81, 90, 94, 101, 103, 108, 114, 118, 125, 128, 133, 139, 151, 152, 164, 168, 192, 198, 205, 206, 210, 218, 229, 241, 256, 267, 274, 274, 288, 295, 302, 304, 318, 319, 331, 345, 359, 370, 390, 397, 422, 433, 449, 458, 473, 481, 522, 524, 525, 532, 552, 553, 587, 598, 641, 645, 662, 679, 905, 905, 939, 949, 965, 966, 976, 984, 1021, 1023, 1037, 1040, 1068, 1092, 1109, 1111, 1137, 1140]}, "dispersion_cm-1": {"(ζ, 0, 0)": {"ζ = 0": [0, 0, 0, 55, 60, 66, 67, 79, 79, 85, 97, 101, 108, 115, 119, 137, 140, 148, 148, 154, 166, 167, 175, 191, 193, 195, 213, 217, 223, 229, 235, 267, 274, 286, 295, 311, 322, 329, 341, 345, 380, 394, 413, 415, 422, 429, 441, 462, 464, 471, 476, 512, 521, 535, 539, 560, 563, 578, 579, 627, 635, 658, 665, 877, 890, 905, 928, 965, 976, 983, 1000, 1006, 1013, 1036, 1037, 1075, 1100, 1122, 1133, 1147, 1157], "ζ = 1/4*": [39, 53, 61, 69, 71, 75, 79, 87, 90, 96, 103, 107, 117, 122, 124, 135, 142, 149, 151, 162, 167, 178, 181, 195, 200, 205, 213, 221, 236, 242, 250, 259, 283, 285, 297, 305, 313, 330, 337, 346, 357, 379, 391, 400, 409, 430, 434, 449, 459, 470, 484, 517, 522, 526, 534, 562, 565, 571, 581, 635, 640, 663, 680, 894, 896, 930, 939, 960, 972, 977, 993, 1013, 1025, 1030, 1044, 1075, 1091, 1114, 1120, 1142, 1148], "ζ = 1/2": [47, 65, 68, 73, 75, 81, 82, 93, 100, 112, 113, 119, 124, 127, 128, 134, 134, 137, 143, 166, 172, 196, 196, 202, 205, 210, 222, 236, 241, 254, 272, 276, 277, 286, 295, 299, 305, 317, 318, 335, 340, 360, 365, 389, 389, 426, 446, 449, 464, 470, 483, 521, 524, 524, 531, 554, 558, 586, 596, 635, 643, 662, 681, 904, 905, 939, 949, 966, 969, 976, 982, 1025, 1028, 1032, 1038, 1075, 1083, 1109, 1111, 1138, 1139]}, "(0, ζ, 0)": {"ζ = 0": [0, 0, 0, 55, 59, 65, 66, 79, 79, 85, 98, 101, 108, 115, 121, 138, 147, 148, 154, 161, 167, 172, 175, 191, 194, 197, 213, 217, 218, 230, 235, 266, 274, 286, 287, 309, 311, 322, 329, 341, 348, 394, 408, 415, 418, 423, 429, 464, 464, 476, 506, 512, 521, 524, 539, 560, 563, 576, 578, 628, 635, 660, 665, 877, 878, 904, 905, 929, 965, 983, 997, 1004, 1006, 1036, 1060, 1075, 1120, 1126, 1133, 1147, 1153], "ζ = 1/4*": [24, 27, 49, 51, 61, 67, 68, 69, 79, 88, 93, 103, 104, 118, 119, 141, 144, 148, 153, 157, 165, 169, 175, 189, 194, 200, 208, 216, 225, 231, 234, 266, 276, 284, 288, 309, 311, 323, 329, 343, 349, 393, 406, 414, 419, 424, 431, 464, 467, 477, 507, 511, 519, 526, 538, 562, 566, 574, 576, 625, 636, 661, 665, 877, 878, 904, 904, 929, 967, 985, 997, 1004, 1006, 1036, 1061, 1073, 1120, 1126, 1133, 1144, 1157], "ζ = 1/2": [31, 46, 51, 54, 61, 64, 73, 73, 83, 88, 89, 102, 103, 118, 121, 128, 147, 148, 152, 156, 164, 167, 174, 187, 194, 201, 204, 218, 224, 231, 234, 267, 276, 282, 290, 309, 312, 324, 329, 344, 350, 394, 401, 413, 420, 426, 432, 466, 466, 479, 507, 511, 518, 527, 538, 564, 569, 572, 573, 623, 636, 662, 666, 877, 878, 904, 904, 929, 968, 987, 997, 1004, 1006, 1037, 1063, 1070, 1119, 1125, 1133, 1142, 1159]}, "(0, 0, ζ)": {"ζ = 0": [0, 0, 0, 55, 61, 65, 66, 79, 82, 85, 99, 101, 113, 115, 122, 139, 145, 148, 154, 157, 166, 167, 175, 191, 193, 207, 213, 217, 219, 234, 235, 269, 274, 286, 288, 307, 311, 322, 330, 341, 349, 394, 395, 415, 416, 423, 429, 457, 464, 475, 476, 510, 521, 531, 539, 560, 563, 576, 578, 627, 635, 659, 665, 877, 878, 905, 905, 956, 965, 983, 985, 1001, 1006, 1031, 1036, 1075, 1107, 1125, 1133, 1147, 1185], "ζ = 1/4*": [23, 26, 42, 54, 61, 62, 65, 75, 78, 88, 94, 102, 108, 117, 121, 136, 139, 147, 153, 159, 162, 174, 177, 187, 197, 205, 212, 216, 222, 231, 237, 270, 274, 287, 287, 306, 313, 319, 329, 341, 350, 393, 395, 415, 418, 424, 429, 454, 467, 475, 476, 510, 522, 531, 538, 559, 564, 573, 582, 626, 636, 659, 664, 877, 878, 905, 905, 950, 973, 982, 985, 1001, 1006, 1030, 1038, 1070, 1111, 1119, 1140, 1145, 1185], "ζ = 1/2": [37, 45, 47, 52, 57, 66, 69, 74, 77, 93, 95, 97, 99, 103, 125, 136, 137, 147, 155, 156, 159, 178, 179, 185, 200, 204, 212, 216, 225, 230, 237, 271, 274, 287, 287, 305, 314, 317, 329, 341, 352, 392, 395, 414, 418, 425, 428, 452, 470, 473, 476, 509, 523, 531, 538, 559, 564, 571, 584, 624, 636, 659, 664, 877, 878, 904, 905, 946, 979, 984, 984, 1002, 1006, 1029, 1039, 1066, 1108, 1122, 1139, 1147, 1185]}}, "density_of_states": {"bin_width_cm-1": 100, "percent_of_modes": [13, 17, 13, 11, 9, 10, 5, 0, 2, 8, 7, 5]}, "mean_frequency_cm-1": 457, "mean_frequency_by_element_cm-1": {"Ba": 88, "V": 363, "P": 630, "O": 491}, "debye_temperature_of_the_mean_frequency_K": 877, "widest_gap_cm-1": 194, "branch_groups": [{"branches": 55, "range_cm-1": [0, 541], "kinetic_energy_percent": {"O": 66, "Ba": 16}}, {"branches": 4, "range_cm-1": [551, 598], "kinetic_energy_percent": {"O": 66, "P": 29}}, {"branches": 4, "range_cm-1": [622, 683], "kinetic_energy_percent": {"O": 63, "P": 29}}, {"branches": 18, "range_cm-1": [877, 1185], "kinetic_energy_percent": {"O": 71, "P": 26}}], "zero_point_energy_meV_per_atom": 85.0, "vibrational_free_energy_meV_per_atom": {"50 K": 85, "100 K": 83, "200 K": 73, "298 K": 56, "600 K": -27, "1000 K": -190}, "vibrational_entropy_J_per_K_mol_atoms": {"50 K": 2.0, "100 K": 5.9, "200 K": 13.2, "298 K": 19.3, "600 K": 33.0, "1000 K": 44.6}, "isochoric_heat_capacity_J_per_K_mol_atoms": {"50 K": 3.7, "100 K": 7.9, "200 K": 13.5, "298 K": 16.9, "600 K": 21.8, "1000 K": 23.6}, "isochoric_specific_heat_at_298_K_J_per_g_K": 0.493, "mean_on_site_force_constant_N_per_m": {"Ba": 80, "V": 579, "P": 975, "O": 328}, "rms_displacement_along_one_axis_at_298_K_Å": null, "rms_displacement_along_one_axis_at_0_K_Å": {"Ba": 0.041, "V": 0.04, "P": 0.042, "O": 0.062}, "rms_displacement_by_axis_at_298_K_Å": null}, "ground_state": {"method": "r²SCAN", "program": "dft", "energy_above_hull_meV_per_atom": 0, "magnetic_order": "none"}, "notes_on_the_results": {"notes": ["The zone's boundary is listed only where a wave doubles the cell. The softest mode there has 63% of its kinetic energy on Ba and 32% on O. Ba moves furthest.", "In the interpolation, a few waves near zero frequency give 12% of the atoms' mass-weighted mean square displacement when warm. So the displacements at 298 K are unsettled and may be far off, and those at 0 K and the sums at 50 to 200 K are less sure than the rest."]}, "run_times": {"this_property": ["r²SCAN single point, 379 runs: from 13 s (27 atoms, 96 k-points) to 1.7 min (54 atoms, 48 k-points) on 16 vCPUs, summing to 5.0 h.", "r²SCAN DFPT permittivity and Born charges with their ground state (27 atoms, 48 k-points, further k-points of its own for the field's response): 79 s on 16 vCPUs (Intel Xeon).", "phonopy, phonon spectrum and thermal properties from given force constants (27 atoms): 43 s on 4 vCPUs (Intel Xeon).", "phonopy, phonon density of states from given force constants (27 atoms): 13 s on 4 vCPUs (Intel Xeon).", "phonopy, phonon dispersion from given force constants (27 atoms): 2 s on 4 vCPUs (Intel Xeon).", "Together these used 80 vCPU-hours."]}}